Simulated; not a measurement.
{"formula": "Y4Pt3Ag", "space_group": "Pm", "property": "Bader charges", "method": {"name": "r²SCAN, with Bader's analysis of the density", "program": "our DFT code", "known_error": "In our tests on over 100 crystals, our DFT code's and VASP's mean charges of an element differed by 0.01 e in the median, and by about 0.3 e at most, in perchlorates, where our DFT code's match a calculation with all the electrons."}, "notes": ["Sites are numbered by element in the order of the structure's list, and are given only where an element's atoms differ by 0.05 e or more.", "A Bader charge is not an oxidation state: in a salt it's usually smaller, and in an alloy it also counts how the atoms share the space.", "Our own script averages the atoms' charges, and gives any maximum of the density on a bond between two like atoms of a non-metal or metalloid to those atoms.", "Electrons between the atoms, as in an electride, count as an atom's unless the density has a maximum there.", "The values leave out spin–orbit coupling."], "structure": {"cell": {"a": 5.581, "b": 4.567, "c": 7.097, "beta": 90.29}, "sites": [["Y", "1a", 0, 0, 0], ["Y", "1a", 0.2267, 0, 0.524], ["Y", "1b", 0.5087, 0.5, 0.1377], ["Y", "1b", 0.7102, 0.5, 0.6482], ["Pt", "1a", 0.5138, 0, 0.8742], ["Pt", "1a", 0.7168, 0, 0.3655], ["Pt", "1b", 0.1992, 0.5, 0.7865], ["Ag", "1b", 0.0118, 0.5, 0.2918]], "relaxed_in": "r²SCAN", "starting_structure": "a guess, made by putting other elements into another crystal's structure, and relaxing or resizing it with learned potentials"}, "values": {"mean_charges_e": {"Y": 1.71, "Pt": -1.9, "Ag": -1.14}, "charges_of_unlike_sites_e": {"Pt1": -1.84, "Pt2": -1.94, "Pt3": -1.91}, "mean_basin_volumes_Å3": {"Y": 15.7, "Pt": 30.4, "Ag": 26.7}}, "ground_state": {"method": "r²SCAN", "program": "our DFT code", "energy_above_hull_meV_per_atom": 0, "magnetic_order": "none"}, "run_times": {"this_property": ["Our DFT code, r²SCAN single point with Bader charges (8 atoms, 480 k-points): 20 s on 16 vCPUs (AMD EPYC)."]}}